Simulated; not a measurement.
{"series": "Pairs of Zn on a site of Ga with a defect on a site of In in crystalline InGaZnO4 with Ga and Zn ordered, at the charge +1", "what_changes": "the partner", "about": "These values are gathered from the members' own records, and the series may have further members that aren't given here. A pair of members is compared in the methods that have both. The methods disagree on it if two put it in opposite orders, each by more than any stated margin, and it's otherwise too close to tell if one is within that margin. Signs are counted likewise. A percentage is null where the mean size is within the margin. Agreement between methods doesn't show that they're right.", "quantities": [{"quantity": "the relaxation volume with the Fermi level tied to the conduction band's edge, in Å³", "methods_and_checks": ["Plane-wave PAW DFT, from supercells' stresses, with each method on its own lattice. Against measurements, and as a share of their mean size, HSE06 missed the volumes of 12 dopants in Si, Ge, GaAs and diamond by 20% on average, the pressure shifts of 16 levels in Si, Ge, GaAs and InP by 19%, and the traceless dipoles of 6 defects in Si and diamond by 26%, with every clear sign right. Most of those levels' shifts are largely the band's own. No other host was checked, and so no oxide or nitride."], "members": [{"member": "Hf on a site of In", "HSE06": 7.8, "DD-r²SCAN": 7.9, "HSEsol": 7.2}, {"member": "Sn on a site of In", "HSE06": 7.9, "DD-r²SCAN": 7.6, "HSEsol": 6.9}, {"member": "W on a site of In", "HSE06": 8.0, "DD-r²SCAN": 7.2, "r²SCAN": 6.5}], "agreement": {"margin": 0.7, "all methods": {"on_each_member's_sign": {"agree": 3, "disagree": 0}, "on_each_pair's_order": {"agree": 0, "disagree": 0, "too_close_to_tell": 3}}, "DD-r²SCAN against HSE06": {"on_each_member's_sign": {"agree": 3, "disagree": 0}, "on_each_pair's_order": {"agree": 0, "disagree": 0, "too_close_to_tell": 3}, "mean_difference": -0.333, "mean_absolute_difference_as_percent_of_the_mean_size": 5.1, "mean_absolute_difference_in_changes_between_members_as_percent_of_their_mean_size": null}, "HSEsol against HSE06": {"on_each_member's_sign": {"agree": 2, "disagree": 0}, "on_each_pair's_order": {"agree": 0, "disagree": 0, "too_close_to_tell": 1}, "mean_difference": -0.8, "mean_absolute_difference_as_percent_of_the_mean_size": 10.2, "mean_absolute_difference_in_changes_between_members_as_percent_of_their_mean_size": null}}}]}